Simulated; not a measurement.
{"material": "Fm-3m ScAs(100) on I4/mmm SrO₂(001)", "family": "metals on semiconductors and insulators", "design": {"substrate": "SrO2", "film": "ScAs", "fit": 1}, "method": "One abrupt interface between two stoichiometric slabs in vacuum, at 0 K, with the film strained to the substrate. Indices are on the axes of each space group's standard setting. Each crystal was relaxed beforehand in r²SCAN+rVV10 in VASP. The learned potential PET-MAD ranked its faces and endings, and with D3 chose the arrangement, and but for magnetic metals and some other magnets set the film's thinning and inner displacements and each slab's far face, which DFT holds as they are. r²SCAN+rVV10 in our DFT code (PAW, 480 eV, dipole correction) relaxed up to 6 Å on each side of the interface, and the same atoms of each slab alone, for up to three pairs of endings. The values are those of the pair with the highest work of separation less the cost of its two cuts, which is the potential's less what the bare slabs gain in DFT. Band edges are those of the unstrained bulk crystals in HSE06, plus any spin–orbit shift from r²SCAN in VASP, lined up by the atoms' potentials in each slab's middle, and followed to the interface along any field there.", "check_against_measurements": {"summary": "The barriers were compared with published measurements on 249 pairs, whatever face was measured and with a pair's two barriers related by its measured gap, and were 0.45 eV off for electrons and 0.53 for holes (root mean square), with the largest misses on wide gaps. Their differences between two substrates under one metal beat predicting none, though for electrons only narrowly without the gaps of over 5 eV, but those between two metals on one substrate didn't: they were 0.44 eV off against 0.38, though 70% of those measured at 0.2 eV or more had the right sign. The works were compared with those of 62 pairs, mostly from liquid drops on ceramics or glass and then raised by 28% (the median by which the solid metals' calculated surface energies exceed their liquids' measured surface tensions), and were 0.76 J/m² too high on average, most of all on nitrides, SiC and diamond, and their differences were worse than predicting none (1.04 against 0.54 J/m²). The dipole is unchecked. Where two metals' barriers were calculated to differ by 0.65 eV or more, the measured difference was typically a third of that, so a ranking of metals is the calculation's, and may not hold in real contacts. The 25 electron barriers that were calculated at 0.6 eV or less, with 1.5 eV or more for holes, were 0.5 eV too low on average. About a fifth of the library was added after this comparison: most of its magnets, ordered alloys and semimetals, every crystal of over 24 atoms, and those with Pr, Nd or a noble gas. Eleven electron barriers with those metals, seven of them Cr's, were then 0.77 eV off, or 0.43 without Cr on BN, which was 2.2 eV too low. Three more were stopped unfinished.", "properties": {"electron barrier": {"bar": "missed, with an error in a change of substrate of 0.63 eV, against a bar of 0.40 and 1.31 for predicting no change", "least_change_taken_as_resolved": "0.65 eV"}, "hole barrier": {"bar": "missed, with an error in a change of substrate of 0.80 eV, against a bar of 0.40 and 1.71 for predicting no change", "least_change_taken_as_resolved": "0.8 eV"}}, "failed": {"a barrier's change between two metals on one substrate": "an error of 0.44 eV, against a bar of 0.40 and 0.38 for predicting no change", "work of separation": "an error in a change of 1.04 J/m², against a bar of 0.45 and 0.54 for predicting no change"}}, "warnings": ["Nothing tests whether the two crystals would react, or whether this interface could be grown. Other faces, endings or oxygen contents can give very different values."], "caution": "Some of these results are doubtful; see the notes after them.", "substrate": {"formula": "SrO2", "space_group": "I4/mmm", "lattice_lengths_A": [3.532, 3.532, 6.64], "face": "(001)", "cells_in_the_ending": 1, "outer_planes_before_relaxing": "O, Sr at 0.7 Å, O at 1.5 Å", "hse06_gap_eV": 4.7, "r2scan_rvv10_gap_without_spin_orbit_coupling_eV": 3.46, "spin_orbit_coupling_included": true, "bare_ionisation_energy_eV": 5.97, "bare_electron_affinity_eV": 1.27}, "film": {"formula": "ScAs", "space_group": "Fm-3m", "lattice_lengths_A": [5.47, 5.47, 5.47], "face": "(100)", "cells_in_the_ending": 1, "outer_planes_before_relaxing": "ScAs, ScAs at 2.7 Å", "note": "The lattice lengths are the unstrained crystal's, and the bare levels the strained film's.", "bare_work_function_eV": 4.33}, "fit": "4 cells of ScAs(100) on 5 of SrO₂(001), with [01-1] along [120], in 62.4 Å² and 130 atoms; the film is strained by +2.1% and +2.1% in the plane and −0.7% along its normal", "values": {"electron_barrier_eV": 2.91, "hole_barrier_eV": 1.8, "work_of_separation_J_per_m2": 0.93, "shortest_distance_across_A": 1.8, "interface_dipole_eV": 0.15}, "standard_errors": {}, "definitions": {"electron_barrier_eV": "The substrate's conduction edge less the Fermi level.", "hole_barrier_eV": "The Fermi level less the substrate's valence edge.", "work_of_separation_J_per_m2": "The energy to part the interface into two relaxed slabs, with the film still strained.", "shortest_distance_across_A": "The shortest distance between an atom of the substrate and one of the film.", "interface_dipole_eV": "How far joining raises the film's levels against the substrate's, from where a common vacuum level puts them."}, "search": ["the learned potential PET-MAD, with D3's dispersion, relaxed 32 placings, and has a work of separation of 1.05 J/m² for this one", "SrO₂ ends, before relaxing and in one cell of its face, in O, Sr at 0.7 Å, O at 1.5 Å", "ScAs ends, before relaxing and in one cell of its face, in ScAs, ScAs at 2.7 Å"], "other_endings": [], "bonding": "shortest distance across 1.80 Å (Sc–O, the film's atom first); contacts within 1.17 times their covalent radii and 0.7 Å of both atoms' shortest: Sc–O 4.8 per nm² at 1.80–2.03 Å, As–Sr 3.2 per nm² at 3.33–3.66 Å, Sc–Sr 1.6 per nm² at 3.96 Å", "structure": {"cell_A": [[3.532, 7.063, 0.0], [-7.063, 3.532, 0.0], [0.0, 0.0, 46.08]], "symbols": "O Sr O O Sr O O Sr O O Sr O O Sr O O Sr O O Sr O O Sr O O Sr O O Sr O O Sr O O Sr O O Sr O O Sr O O Sr O O Sr O O Sr O O Sr O O Sr O O Sr O O Sr O O Sr O O Sr O O Sr O O Sr O O Sr O O Sr O O Sr O O Sr O O Sr O Sc As Sc As Sc As Sc As Sc As Sc As Sc As Sc As Sc As Sc As Sc As Sc As Sc As Sc As Sc As Sc As Sc As Sc As Sc As Sc As", "substrate_atoms": 90, "positions_from_the_learned_potential_A": [[-0.0, 7.06, 7.11], [-1.77, 5.29, 7.91], [-0.0, 7.06, 8.62], [-1.78, 5.3, 10.46], [-3.54, 3.53, 11.21], [-1.77, 5.3, 11.95], [-3.53, 3.53, 13.78], [-1.77, 5.3, 14.52], [-3.53, 3.53, 15.27], [-1.77, 5.3, 17.1], [-3.53, 3.53, 17.84], [-1.77, 5.3, 18.59], [-3.53, 3.53, 20.42], [-1.79, 5.31, 21.01], [-3.48, 3.48, 21.91], [-1.86, 5.33, 24.67], [-3.62, 3.49, 24.41], [-2.59, 5.12, 25.91], [-3.54, 3.52, 7.11], [-1.77, 8.82, 7.91], [-3.53, 3.53, 8.62], [-1.78, 8.83, 10.46], [-3.54, 7.06, 11.21], [-1.77, 8.83, 11.95], [-3.53, 7.06, 13.78], [-1.77, 8.83, 14.52], [-3.53, 7.06, 15.27], [-1.77, 8.83, 17.1], [-3.53, 7.06, 17.84], [-1.77, 8.83, 18.59], [-3.53, 7.06, 20.42], [-1.76, 8.82, 21.05], [-3.44, 7.09, 21.92], [-1.89, 8.72, 24.48], [-3.92, 7.02, 24.9], [-1.23, 8.74, 25.79], [-3.54, 7.06, 7.11], [-5.3, 5.29, 7.91], [-3.53, 7.06, 8.62], [-5.31, 5.3, 10.46], [3.53, 7.06, 11.21], [-5.3, 5.3, 11.95], [0.0, 0.0, 13.78], [-5.3, 5.3, 14.52], [0.0, 0.0, 15.27], [-5.3, 5.3, 17.1], [0.0, 0.0, 17.84], [-5.3, 5.3, 18.59], [0.0, 0.0, 20.42], [-5.26, 5.31, 21.35], [-3.49, 10.53, 21.9], [-5.27, 5.22, 23.79], [0.02, 0.16, 24.37], [1.09, 3.07, 26.21], [3.53, 7.06, 7.11], [1.76, 5.29, 7.91], [-3.53, 10.59, 8.62], [1.76, 5.3, 10.46], [-0.0, 3.53, 11.21], [1.77, 5.3, 11.95], [-0.0, 3.53, 13.78], [1.77, 5.3, 14.52], [-0.0, 3.53, 15.27], [1.77, 5.3, 17.1], [-0.0, 3.53, 17.84], [1.77, 5.3, 18.59], [-0.0, 3.53, 20.42], [1.79, 5.29, 21.18], [-0.06, 3.63, 21.9], [1.77, 5.36, 23.81], [-0.07, 3.48, 24.31], [1.91, 5.63, 25.29], [-0.0, 3.52, 7.11], [-1.77, 1.76, 7.91], [-0.0, 3.53, 8.62], [-1.78, 1.77, 10.46], [-0.0, 7.06, 11.21], [-1.77, 1.77, 11.95], [-0.0, 7.06, 13.78], [-1.77, 1.77, 14.52], [-0.0, 7.06, 15.27], [-1.77, 1.77, 17.1], [-0.0, 7.06, 17.84], [-1.77, 1.77, 18.59], [-0.0, 7.06, 20.42], [-1.75, 1.75, 21.12], [-0.08, 7.03, 21.92], [-1.86, 1.74, 23.61], [0.09, 7.06, 24.55], [-1.75, 1.8, 25.12], [-1.04, 8.6, 38.8], [-1.92, 2.41, 38.97], [-1.92, 2.42, 36.2], [-1.04, 8.59, 36.18], [-1.03, 8.59, 33.48], [-1.92, 2.41, 33.48], [-1.93, 2.43, 30.75], [-1.04, 8.6, 30.77], [-1.09, 8.63, 27.82], [-1.96, 2.38, 28.09], [-2.81, 5.07, 38.8], [-0.15, 5.95, 38.97], [-0.15, 5.95, 36.2], [-2.8, 5.06, 36.18], [-2.8, 5.06, 33.48], [-0.15, 5.94, 33.48], [-0.17, 5.95, 30.72], [-2.8, 5.06, 30.75], [-2.71, 5.05, 27.91], [-0.13, 6.02, 28.03], [2.49, 6.83, 38.8], [-5.45, 4.18, 38.97], [-5.45, 4.18, 36.2], [2.49, 6.83, 36.18], [2.5, 6.83, 33.48], [-5.45, 4.18, 33.48], [-5.44, 4.19, 30.71], [2.49, 6.83, 30.8], [2.46, 6.83, 28.15], [-5.49, 4.11, 28.04], [0.73, 3.3, 38.8], [-3.68, 7.71, 38.97], [-3.68, 7.71, 36.2], [0.73, 3.3, 36.18], [0.73, 3.3, 33.48], [-3.68, 7.71, 33.48], [-3.68, 7.69, 30.75], [0.72, 3.3, 30.83], [0.76, 3.26, 27.96], [-3.64, 7.74, 28.12]], "relaxed_positions_A": [[-0.0, 7.06, 7.11], [-1.77, 5.29, 7.91], [-0.0, 7.06, 8.62], [-1.78, 5.3, 10.46], [-3.54, 3.53, 11.21], [-1.77, 5.3, 11.95], [-3.53, 3.53, 13.78], [-1.77, 5.3, 14.52], [-3.53, 3.53, 15.27], [-1.77, 5.3, 17.1], [-3.53, 3.53, 17.84], [-1.77, 5.3, 18.59], [-3.53, 3.53, 20.42], [-1.8, 5.31, 21.02], [-3.5, 3.49, 21.9], [-1.87, 5.32, 24.64], [-3.62, 3.49, 24.4], [-2.59, 5.13, 25.9], [-3.54, 3.52, 7.11], [-1.77, 8.82, 7.91], [-3.53, 3.53, 8.62], [-1.78, 8.83, 10.46], [-3.54, 7.06, 11.21], [-1.77, 8.83, 11.95], [-3.53, 7.06, 13.78], [-1.77, 8.83, 14.52], [-3.53, 7.06, 15.27], [-1.77, 8.83, 17.1], [-3.53, 7.06, 17.84], [-1.77, 8.83, 18.59], [-3.53, 7.06, 20.42], [-1.77, 8.83, 21.05], [-3.43, 7.09, 21.92], [-1.91, 8.74, 24.49], [-3.91, 7.02, 24.87], [-1.2, 8.73, 25.79], [-3.54, 7.06, 7.11], [-5.3, 5.29, 7.91], [-3.53, 7.06, 8.62], [-5.31, 5.3, 10.46], [3.53, 7.06, 11.21], [-5.3, 5.3, 11.95], [0.0, 0.0, 13.78], [-5.3, 5.3, 14.52], [0.0, 0.0, 15.27], [-5.3, 5.3, 17.1], [0.0, 0.0, 17.84], [-5.3, 5.3, 18.59], [0.0, 0.0, 20.42], [-5.27, 5.31, 21.38], [-3.48, 10.51, 21.9], [-5.29, 5.21, 23.77], [-0.0, 0.13, 24.36], [1.14, 3.03, 26.22], [3.53, 7.06, 7.11], [1.76, 5.29, 7.91], [-3.53, 10.59, 8.62], [1.76, 5.3, 10.46], [-0.0, 3.53, 11.21], [1.77, 5.3, 11.95], [0.0, 3.53, 13.78], [1.77, 5.3, 14.52], [0.0, 3.53, 15.27], [1.77, 5.3, 17.1], [0.0, 3.53, 17.84], [1.77, 5.3, 18.59], [0.0, 3.53, 20.42], [1.78, 5.29, 21.21], [-0.09, 3.63, 21.89], [1.77, 5.34, 23.74], [-0.06, 3.48, 24.33], [1.83, 5.59, 25.22], [-0.0, 3.52, 7.11], [-1.77, 1.76, 7.91], [-0.0, 3.53, 8.62], [-1.78, 1.77, 10.46], [-0.0, 7.06, 11.21], [-1.77, 1.77, 11.95], [0.0, 7.06, 13.78], [-1.77, 1.77, 14.52], [0.0, 7.06, 15.27], [-1.77, 1.77, 17.1], [0.0, 7.06, 17.84], [-1.77, 1.77, 18.59], [0.0, 7.06, 20.42], [-1.75, 1.75, 21.14], [-0.11, 7.04, 21.91], [-1.85, 1.73, 23.6], [0.05, 7.06, 24.51], [-1.75, 1.79, 25.1], [-1.01, 8.62, 38.78], [-1.89, 2.43, 38.96], [-1.89, 2.43, 36.19], [-1.01, 8.61, 36.16], [-1.01, 8.61, 33.47], [-1.89, 2.43, 33.47], [-1.91, 2.44, 30.73], [-1.01, 8.61, 30.74], [-1.06, 8.62, 27.81], [-1.93, 2.37, 28.05], [-2.78, 5.09, 38.78], [-0.13, 5.97, 38.96], [-0.12, 5.97, 36.19], [-2.78, 5.08, 36.16], [-2.77, 5.08, 33.47], [-0.12, 5.96, 33.47], [-0.15, 5.96, 30.71], [-2.77, 5.07, 30.74], [-2.7, 5.06, 27.89], [-0.1, 5.99, 28.01], [2.52, 6.85, 38.78], [-5.42, 4.2, 38.96], [-5.42, 4.2, 36.19], [2.52, 6.85, 36.16], [2.52, 6.85, 33.47], [-5.42, 4.2, 33.47], [-5.41, 4.2, 30.71], [2.52, 6.84, 30.8], [2.49, 6.82, 28.16], [-5.47, 4.11, 28.03], [0.75, 3.32, 38.78], [-3.66, 7.73, 38.96], [-3.66, 7.73, 36.19], [0.76, 3.32, 36.16], [0.76, 3.31, 33.47], [-3.66, 7.73, 33.47], [-3.65, 7.7, 30.74], [0.75, 3.31, 30.81], [0.78, 3.27, 27.97], [-3.62, 7.75, 28.1]], "largest_force_eV_per_A": 0.065}, "notes_on_the_results": {"known_limit": "The crystals have begun to react or mix, which the values include, where atoms have lost at least half of their shortest bonds to their own crystal and are bonded to the other: 1 O of SrO₂ (from O to Sc). Against measurements of liquid metals on crystals with a gap, this method's works of separation did worse than predicting no change. They are those of ideal, clean faces, and can be many times the measured ones, above all on diamond, SiC and nitrides. Our DFT code often warns that a k-mesh, which is shifted off Γ, lacks the crystal's symmetry. For 107 bulk crystals with that warning, the HSE06 gaps were within 0.1 eV of VASP's. Its effect on the slabs is untested.", "warnings": ["ScAs has few states at its Fermi level, which its faces, strain or doping can therefore move, and it's calculated without spin–orbit coupling.", "The joined cell has rearranged, moving an atom of O in SrO₂ by 1.7 Å, and another search could end elsewhere."]}, "run_times": ["structure search with the learned potential PET-MAD and D3 (130 atoms): 269 s on 16 vCPUs (AMD EPYC).", "r²SCAN+rVV10 potentials and edges of a bulk crystal in our DFT code (3 atoms): 7 s on 16 vCPUs (Intel Xeon).", "HSE06 band edges of a bulk crystal in our DFT code (3 atoms): 8 s on 16 vCPUs (Intel Xeon).", "r²SCAN+rVV10 relaxation of a slab in our DFT code, 3 runs (40 to 130 atoms): 23 to 275 s each on 16 vCPUs (AMD EPYC, Intel Xeon).", "r²SCAN+rVV10 single point of a slab in our DFT code (130 atoms): 488 s on 60 vCPUs (AMD EPYC).", "r²SCAN+rVV10 single point of a slab in our DFT code, 2 runs (40 to 90 atoms): 231 to 540 s each on 16 vCPUs (AMD EPYC)."]}